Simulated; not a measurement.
{"formula": "YMn5Ge3", "space_group": "Cmcm", "property": "a calculation that gave no result", "of": {"calculation": "magnetocrystalline anisotropy", "settings": {"functional": "r2SCAN", "self-consistent": false}}, "method": {"name": "magnetocrystalline anisotropy, for the crystal as relaxed in r²SCAN", "program": "dft"}, "notes": ["The remaining notes are on the crystal's structure and ground state.", "A non-collinear magnetic order, of which none was calculated, may be lower.", "r²SCAN can give a metal moments that are too large, or that the real one lacks, and can choose the wrong order.", "r²SCAN's large moments on Mn made several metals' volumes over 5% too large in our tests."], "caution": "The crystal's structure or ground state is in some doubt; see the notes after the results.", "structure": {"cell": {"a": 3.997, "b": 13.295, "c": 11.712}, "sites": [["Y", "4c", 0, 0.1908, 0.25], ["Mn", "4a", 0, 0, 0], ["Mn", "8f", 0, 0.195, 0.5483], ["Mn", "8f", 0, 0.4381, 0.1401], ["Ge", "4c", 0, 0.8707, 0.25], ["Ge", "8f", 0, 0.3807, 0.5702]], "relaxed_in": "r²SCAN", "starting_structure": "a guess, made by putting other elements into a known structure and scaling its cell"}, "ground_state": {"method": "r²SCAN", "program": "dft", "energy_above_hull_meV_per_atom": 60, "magnetic_order": "antiferromagnetic", "kind_of_order_is_decided_in_this_method": false}, "notes_on_the_results": {"notes": ["The anisotropy is not settled, since the spins' response to spin–orbit coupling comes out unstable. An unstable response may be the method's fault, or the calculated collinear order may be no minimum.", "The remaining notes are on the crystal's structure and ground state.", "The magnetic order is undecided, since the lowest states are too close to rank with confidence.", "In its magnetic order, a distortion shifts atoms by up to 0.09 Å, which is averaged out in the structure that is given."]}, "run_times": {"this_calculation": ["r²SCAN single point with force-theorem magnetic anisotropy, stopped by an error, 3 runs (18 atoms, 180 k-points, spin-polarised): 7.0 to 28 min each on 16 vCPUs (Intel Xeon), summing to 42 min."]}}